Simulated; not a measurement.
{"material": "I-42d ZnSnP₂(110) on Amm2 BaTiO₃(010)", "family": "junctions of semiconductors and insulators", "design": {"substrate": "BaTiO3 Amm2", "film": "ZnSnP2", "fit": 1}, "method": "One abrupt interface between two stoichiometric slabs in vacuum, at 0 K, with the film strained to the substrate. Indices are on the axes of each space group's standard setting. Each crystal was relaxed beforehand in r²SCAN+rVV10 in VASP. The learned potential PET-MAD ranked its faces and endings, and with D3 chose the arrangement, and but for magnetic metals and some other magnets set the film's thinning and inner displacements and each slab's far face, which DFT holds as they are. r²SCAN+rVV10 in our DFT code (PAW, 480 eV, dipole correction) relaxed up to 6 Å on each side of the interface, and the same atoms of each slab alone, for up to three pairs of endings. The values are those of the pair with the highest work of separation less the cost of its two cuts, which is the potential's less what the bare slabs gain in DFT. Band edges are those of the unstrained bulk crystals in HSE06, plus any spin–orbit shift from r²SCAN in VASP, lined up by the atoms' potentials in each slab's middle, and followed to the interface along any field there.", "check_against_measurements": {"summary": "The valence offsets were compared with published measurements on 103 pairs, whatever face was measured, and the conduction offsets on 40, many of them derived from measured gaps. They were 0.91 and 0.93 eV off (root mean square). Half of the valence offsets were within 0.38 eV, but 19 missed by over 1 eV, and the worst by 3.9 eV. Sorted afterwards, those with a face that is said to be made neutral by a partly filled plane, or with a warning of a field, did no better than predicting no change, and those with a gap of over 6 eV were about 1.2 eV off. The work and the dipole are unchecked. About a fifth of the library was added after this comparison: most of its magnets, ordered alloys and semimetals, every crystal of over 24 atoms, and those with Pr, Nd or a noble gas.", "properties": {"valence offset": {"bar": "missed, with a mean error in a change of 0.92 eV, against a bar of 0.35 and 1.76 for predicting no change", "least_change_taken_as_resolved": "0.95 eV"}, "conduction offset": {"bar": "missed, with a mean error in a change of 0.70 eV, against a bar of 0.35 and 1.42 for predicting no change", "least_change_taken_as_resolved": "0.95 eV"}}}, "known_limit": "Our DFT code often warns that a k-mesh, which is shifted off Γ, lacks the crystal's symmetry. For 107 bulk crystals with that warning, the HSE06 gaps were within 0.1 eV of VASP's. Its effect on the slabs is untested.", "warnings": ["Nothing tests how far the two crystals would react in time, or whether this interface could be grown. Other faces, endings or oxygen contents can give very different values."], "caution": "Some of these results are doubtful; see the notes after them.", "substrate": {"formula": "BaTiO3", "space_group": "Amm2", "lattice_lengths_A": [3.972, 5.668, 5.683], "face": "(010)", "cells_in_the_ending": 1, "outer_planes_before_relaxing": "O, BaTiO at 1.4 Å, O₂ at 2.8 Å (the cut goes through a plane of O₂, and leaves it partly filled, with O)", "on_the_relaxed_bare_face": "each element's outermost atom lies at a depth of 0.0 Å for O, 1.1 Å for Ba and 1.2 Å for Ti", "hse06_gap_eV": 3.52, "r2scan_rvv10_gap_without_spin_orbit_coupling_eV": 2.44, "spin_orbit_coupling_included": true, "bare_ionisation_energy_eV": 6.99, "bare_electron_affinity_eV": 3.47}, "film": {"formula": "ZnSnP2", "space_group": "I-42d", "lattice_lengths_A": [5.631, 5.631, 11.285], "face": "(110)", "cells_in_the_ending": 1, "outer_planes_before_relaxing": "ZnSnP₂, ZnSnP₂ at 2.1 Å", "on_the_relaxed_bare_face": "each element's outermost atom lies at a depth of 0.0 Å for P, 0.7 Å for Sn and 0.7 Å for Zn", "note": "The lattice lengths are the unstrained crystal's, and the bare levels the strained film's.", "hse06_gap_eV": 1.72, "r2scan_rvv10_gap_without_spin_orbit_coupling_eV": 1.29, "spin_orbit_coupling_included": true, "bare_ionisation_energy_eV": 5.62, "bare_electron_affinity_eV": 3.91}, "fit": "1 cell of ZnSnP₂(110) on 2 of BaTiO₃(010), with [1-11] along [10-1], in 45.1 Å² and 118 atoms; the film is strained by +0.7% and −0.2% in the plane and −0.2% along its normal", "values": {"valence_offset_eV": 3.2, "conduction_offset_eV": 1.41, "work_of_separation_J_per_m2": 1.14, "shortest_distance_across_A": 2.08, "interface_dipole_eV": 1.84, "alignment": "staggered (type II), with the lower conduction edge in BaTiO₃ and the higher valence edge in ZnSnP₂"}, "standard_errors": {"valence_offset_eV": 0.2, "conduction_offset_eV": 0.2, "interface_dipole_eV": 0.2}, "definitions": {"valence_offset_eV": "The film's valence edge less the substrate's.", "conduction_offset_eV": "The film's conduction edge less the substrate's.", "work_of_separation_J_per_m2": "The energy to part the interface into two relaxed slabs, with the film still strained.", "shortest_distance_across_A": "The shortest distance between an atom of the substrate and one of the film.", "interface_dipole_eV": "How far joining raises the film's levels against the substrate's, from where a common vacuum level puts them.", "standard_errors": "Rough allowances for tied endings, a field in a slab, charge in r²SCAN's bands or a semimetal's gap on the k-mesh. They aren't statistical, and leave out the method's own error."}, "search": ["the learned potential PET-MAD, with D3's dispersion, relaxed 32 placings, and has a work of separation of 1.23 J/m² for this one", "BaTiO₃ ends, before relaxing and in one cell of its face, in O, BaTiO at 1.4 Å, O₂ at 2.8 Å (the cut goes through a plane of O₂, and leaves it partly filled, with O)", "ZnSnP₂ ends, before relaxing and in one cell of its face, in ZnSnP₂, ZnSnP₂ at 2.1 Å"], "other_endings": [], "bonding": "shortest distance across 2.08 Å (Zn–O, the film's atom first); contacts within 1.17 times their covalent radii and 0.7 Å of both atoms' shortest: Zn–O 2.2 per nm² at 2.08 Å, Sn–O 2.2 per nm² at 2.11 Å, P–Ba 4.4 per nm² at 3.19–3.24 Å", "structure": {"cell_A": [[3.972, 5.683, 0.0], [-3.972, 5.683, 0.0], [0.0, 0.0, 57.6]], "symbols": "O Ba Ti O O O Ba Ti O O O Ba Ti O O O Ba Ti O O O Ba Ti O O O Ba Ti O O O Ba Ti O O O Ba Ti O O O Ba Ti O O O Ba Ti O O O Ba Ti O O O Ba Ti O O O Ba Ti O O O Ba Ti O O P Zn Sn P P Zn Sn P P Zn Sn P P Zn Sn P P Zn Sn P P Zn Sn P P Zn Sn P P Zn Sn P P Zn Sn P P Zn Sn P P Zn Sn P P Zn Sn P", "substrate_atoms": 70, "positions_from_the_learned_potential_A": [[-1.99, 7.1, 7.16], [0.0, 0.01, 8.22], [-1.98, 8.31, 8.41], [-0.0, 3.01, 8.32], [-1.99, 7.2, 9.83], [1.98, 4.43, 9.71], [0.0, 2.85, 11.21], [1.99, 5.6, 11.15], [-0.0, 0.06, 11.16], [1.99, 4.35, 12.57], [-1.99, 7.2, 12.62], [-0.0, 0.01, 14.01], [-1.99, 8.47, 14.01], [-0.0, 2.92, 14.01], [-1.99, 7.2, 15.4], [1.99, 4.35, 15.45], [-0.0, 2.85, 16.85], [1.99, 5.62, 16.85], [-0.0, 0.08, 16.85], [1.99, 4.35, 18.24], [-1.99, 7.2, 18.29], [-0.0, 0.01, 19.68], [-1.99, 8.47, 19.68], [-0.0, 2.92, 19.68], [-1.98, 7.2, 21.08], [1.99, 4.35, 21.19], [-0.01, 2.89, 22.46], [1.91, 5.64, 22.56], [0.05, 0.09, 22.55], [2.03, 4.49, 24.05], [-1.97, 7.23, 23.9], [-0.01, 0.13, 25.61], [1.92, 2.78, 25.21], [0.05, 3.04, 25.23], [-1.94, 7.36, 26.63], [1.98, 7.1, 7.16], [0.0, 5.69, 8.22], [2.0, 8.31, 8.41], [-0.0, 8.7, 8.32], [1.99, 7.2, 9.83], [-1.99, 4.43, 9.71], [0.0, 8.54, 11.21], [-1.98, 5.6, 11.15], [-0.0, 5.75, 11.16], [-1.99, 4.35, 12.57], [1.99, 7.2, 12.62], [-0.0, 5.69, 14.01], [1.99, 8.47, 14.01], [-0.0, 8.6, 14.01], [1.99, 7.2, 15.4], [-1.99, 4.35, 15.45], [-0.0, 8.53, 16.85], [-1.99, 5.62, 16.85], [-0.0, 5.76, 16.85], [-1.99, 4.35, 18.24], [1.99, 7.2, 18.29], [-0.0, 5.69, 19.68], [1.99, 8.47, 19.68], [-0.0, 8.6, 19.68], [1.99, 7.21, 21.08], [-1.98, 4.36, 21.19], [-0.02, 8.57, 22.46], [-2.06, 5.66, 22.54], [0.05, 5.78, 22.56], [-1.95, 4.48, 24.05], [2.01, 7.23, 23.91], [-0.01, 5.82, 25.57], [1.92, 8.51, 25.16], [0.06, 8.71, 25.21], [2.02, 7.42, 26.68], [-1.9, 6.92, 50.37], [0.09, 5.74, 49.78], [-0.05, 0.08, 49.8], [1.94, 6.97, 50.44], [-0.07, 3.95, 48.29], [2.02, 8.15, 48.35], [-1.94, 8.25, 48.23], [0.15, 9.62, 48.12], [2.1, 6.81, 46.34], [0.04, 11.07, 46.21], [0.03, 5.38, 46.22], [-2.04, 6.82, 46.14], [-0.05, 9.64, 44.33], [-1.95, 8.22, 44.24], [2.02, 8.22, 44.24], [0.12, 3.96, 44.16], [-1.87, 6.8, 42.34], [0.03, 5.38, 42.26], [0.03, 11.06, 42.26], [1.93, 6.8, 42.17], [-0.05, 3.96, 40.36], [2.02, 8.22, 40.27], [-1.95, 8.22, 40.27], [0.12, 9.64, 40.18], [2.11, 6.8, 38.37], [0.03, 11.06, 38.28], [0.03, 5.38, 38.28], [-2.04, 6.8, 38.2], [-0.05, 9.64, 36.38], [-1.95, 8.22, 36.3], [2.02, 8.22, 36.3], [0.12, 3.96, 36.21], [-1.87, 6.8, 34.4], [0.03, 5.38, 34.31], [0.03, 11.06, 34.31], [1.93, 6.8, 34.22], [-0.04, 3.96, 32.44], [2.02, 8.23, 32.31], [-1.95, 8.22, 32.3], [0.12, 9.66, 32.24], [2.12, 6.8, 30.43], [0.02, 11.03, 30.29], [0.04, 5.39, 30.36], [-2.05, 6.78, 30.25], [-0.08, 9.77, 28.35], [-1.89, 8.29, 28.44], [1.96, 8.43, 28.52], [0.13, 4.01, 28.29]], "relaxed_positions_A": [[-1.99, 7.1, 7.16], [0.0, 0.01, 8.22], [-1.98, 8.31, 8.41], [-0.0, 3.01, 8.32], [-1.99, 7.2, 9.83], [1.98, 4.43, 9.71], [0.0, 2.85, 11.21], [1.99, 5.6, 11.15], [-0.0, 0.06, 11.16], [1.99, 4.35, 12.57], [-1.99, 7.2, 12.62], [0.0, 0.01, 14.01], [-1.99, 8.47, 14.01], [0.0, 2.92, 14.01], [-1.99, 7.2, 15.4], [1.99, 4.35, 15.45], [0.0, 2.85, 16.85], [1.99, 5.62, 16.85], [0.0, 0.08, 16.85], [1.99, 4.35, 18.24], [-1.99, 7.2, 18.29], [0.0, 0.01, 19.68], [-1.99, 8.47, 19.68], [0.0, 2.92, 19.68], [-1.98, 7.2, 21.07], [1.99, 4.35, 21.16], [-0.01, 2.88, 22.47], [1.92, 5.63, 22.55], [0.04, 0.09, 22.53], [2.02, 4.49, 24.03], [-1.97, 7.23, 23.88], [-0.01, 0.13, 25.59], [1.93, 2.76, 25.21], [0.04, 3.02, 25.2], [-1.96, 7.34, 26.61], [1.98, 7.1, 7.16], [0.0, 5.69, 8.22], [2.0, 8.31, 8.41], [-0.0, 8.7, 8.32], [1.99, 7.2, 9.83], [-1.99, 4.43, 9.71], [0.0, 8.54, 11.21], [-1.98, 5.6, 11.15], [-0.0, 5.75, 11.16], [-1.99, 4.35, 12.57], [1.99, 7.2, 12.62], [0.0, 5.69, 14.01], [1.99, 8.47, 14.01], [0.0, 8.6, 14.01], [1.99, 7.2, 15.4], [-1.99, 4.35, 15.45], [0.0, 8.53, 16.85], [-1.99, 5.62, 16.85], [0.0, 5.76, 16.85], [-1.99, 4.35, 18.24], [1.99, 7.2, 18.29], [0.0, 5.69, 19.68], [1.99, 8.47, 19.68], [0.0, 8.6, 19.68], [1.99, 7.21, 21.07], [-1.98, 4.36, 21.17], [-0.02, 8.56, 22.46], [-2.06, 5.65, 22.54], [0.04, 5.78, 22.53], [-1.96, 4.48, 24.04], [2.01, 7.22, 23.9], [-0.01, 5.81, 25.56], [1.93, 8.49, 25.16], [0.05, 8.68, 25.17], [2.01, 7.4, 26.67], [-1.89, 6.92, 50.36], [0.09, 5.74, 49.77], [-0.05, 0.07, 49.79], [1.94, 6.97, 50.43], [-0.07, 3.95, 48.28], [2.03, 8.15, 48.34], [-1.94, 8.25, 48.22], [0.16, 9.62, 48.11], [2.1, 6.81, 46.33], [0.04, 11.07, 46.2], [0.03, 5.38, 46.21], [-2.04, 6.82, 46.13], [-0.05, 9.64, 44.32], [-1.95, 8.22, 44.23], [2.02, 8.22, 44.23], [0.12, 3.96, 44.15], [-1.86, 6.8, 42.33], [0.04, 5.38, 42.25], [0.04, 11.06, 42.25], [1.93, 6.8, 42.16], [-0.05, 3.96, 40.35], [2.02, 8.22, 40.26], [-1.95, 8.22, 40.26], [0.12, 9.64, 40.17], [2.11, 6.8, 38.36], [0.04, 11.06, 38.27], [0.04, 5.38, 38.27], [-2.04, 6.8, 38.19], [-0.05, 9.64, 36.37], [-1.95, 8.22, 36.29], [2.02, 8.22, 36.29], [0.12, 3.96, 36.2], [-1.86, 6.8, 34.39], [0.04, 5.38, 34.3], [0.04, 11.06, 34.3], [1.93, 6.8, 34.21], [-0.05, 3.96, 32.42], [2.02, 8.23, 32.32], [-1.95, 8.22, 32.3], [0.12, 9.65, 32.22], [2.13, 6.78, 30.43], [0.03, 11.01, 30.27], [0.04, 5.39, 30.34], [-2.05, 6.78, 30.23], [-0.06, 9.79, 28.28], [-1.89, 8.32, 28.45], [1.95, 8.4, 28.53], [0.11, 4.02, 28.26]], "largest_force_eV_per_A": 0.017}, "notes_on_the_results": {"warnings": ["BaTiO₃'s bare levels, and so the dipole, are those of its partly filled plane, and may be far from a real surface's. So may the line-up, where the crystals hardly bond.", "In r²SCAN's narrower gaps the two crystals' bands overlap, so charge that passes between them may make the offsets too small."]}, "run_times": ["structure search with the learned potential PET-MAD and D3 (118 atoms): 272 s on 16 vCPUs (AMD EPYC).", "r²SCAN+rVV10 potentials and edges of a bulk crystal in our DFT code, 2 runs (5 to 8 atoms): 7 to 17 s each on 16 vCPUs (AMD EPYC, Intel Xeon).", "HSE06 band edges of a bulk crystal in our DFT code, 2 runs (5 to 8 atoms): 9 to 19 s each on 16 vCPUs (AMD EPYC, Intel Xeon).", "r²SCAN+rVV10 relaxation of a slab in our DFT code, 3 runs (48 to 118 atoms): 105 to 448 s each on 16 vCPUs (AMD EPYC, Intel Xeon).", "r²SCAN+rVV10 single point of a slab in our DFT code, 3 runs (48 to 118 atoms): 22 to 150 s each on 16 vCPUs (AMD EPYC)."]}